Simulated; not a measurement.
{"material": "Fd-3m C(100) on Pca2₁ HfO₂(100)", "family": "junctions of semiconductors and insulators", "design": {"substrate": "HfO2 Pca2_1", "film": "C", "fit": 1}, "method": "One abrupt interface between two stoichiometric slabs in vacuum, at 0 K, with the film strained to the substrate. Indices are on the axes of each space group's standard setting. Each crystal was relaxed beforehand in r²SCAN+rVV10 in VASP. The learned potential PET-MAD ranked its faces and endings, and with D3 chose the arrangement, and but for magnetic metals and some other magnets set the film's thinning and inner displacements and each slab's far face, which DFT holds as they are. r²SCAN+rVV10 in our DFT code (PAW, 480 eV, dipole correction) relaxed up to 6 Å on each side of the interface, and the same atoms of each slab alone, for up to three pairs of endings. The values are those of the pair with the highest work of separation less the cost of its two cuts, which is the potential's less what the bare slabs gain in DFT. Band edges are those of the unstrained bulk crystals in HSE06, plus any spin–orbit shift from r²SCAN in VASP, lined up by the atoms' potentials in each slab's middle, and followed to the interface along any field there.", "check_against_measurements": {"summary": "The valence offsets were compared with published measurements on 103 pairs, whatever face was measured, and the conduction offsets on 40, many of them derived from measured gaps. They were 0.91 and 0.93 eV off (root mean square). Half of the valence offsets were within 0.38 eV, but 19 missed by over 1 eV, and the worst by 3.9 eV. Sorted afterwards, those with a face that is said to be made neutral by a partly filled plane, or with a warning of a field, did no better than predicting no change, and those with a gap of over 6 eV were about 1.2 eV off. The work and the dipole are unchecked. About a fifth of the library was added after this comparison: most of its magnets, ordered alloys and semimetals, every crystal of over 24 atoms, and those with Pr, Nd or a noble gas.", "properties": {"valence offset": {"bar": "missed, with a mean error in a change of 0.92 eV, against a bar of 0.35 and 1.76 for predicting no change", "least_change_taken_as_resolved": "0.95 eV"}, "conduction offset": {"bar": "missed, with a mean error in a change of 0.70 eV, against a bar of 0.35 and 1.42 for predicting no change", "least_change_taken_as_resolved": "0.95 eV"}}}, "known_limit": "Our DFT code often warns that a k-mesh, which is shifted off Γ, lacks the crystal's symmetry. For 107 bulk crystals with that warning, the HSE06 gaps were within 0.1 eV of VASP's. Its effect on the slabs is untested.", "warnings": ["Nothing tests how far the two crystals would react in time, or whether this interface could be grown. Other faces, endings or oxygen contents can give very different values."], "caution": "Some of these results are doubtful; see the notes after them.", "substrate": {"formula": "HfO2", "space_group": "Pca2_1", "lattice_lengths_A": [5.223, 5.015, 5.037], "face": "(100)", "cells_in_the_ending": 1, "outer_planes_before_relaxing": "O, O at 0.5 Å, Hf at 1.1 Å, Hf at 1.4 Å (the cut goes through a plane of O₂, and leaves it partly filled, with O)", "on_the_relaxed_bare_face": "each element's outermost atom lies at a depth of 0.0 Å for O and 0.9 Å for Hf", "hse06_gap_eV": 6.04, "r2scan_rvv10_gap_without_spin_orbit_coupling_eV": 4.95, "spin_orbit_coupling_included": true, "bare_ionisation_energy_eV": 8.8, "bare_electron_affinity_eV": 2.76}, "film": {"formula": "C", "space_group": "Fd-3m", "lattice_lengths_A": [3.559, 3.559, 3.559], "face": "(100)", "cells_in_the_ending": 1, "outer_planes_before_relaxing": "C, C at 0.9 Å, C at 1.8 Å, C at 2.7 Å", "note": "The lattice lengths are the unstrained crystal's, and the bare levels the strained film's.", "hse06_gap_eV": 5.3, "r2scan_rvv10_gap_without_spin_orbit_coupling_eV": 4.34, "spin_orbit_coupling_included": false, "bare_ionisation_energy_eV": 6.68, "bare_electron_affinity_eV": 1.38}, "fit": "4 cells of C(100) on 1 of HfO₂(100), with [01-1] along [010], in 25.3 Å² and 114 atoms; the film is strained by +0.1% and −0.4% in the plane and +0.1% along its normal", "values": {"valence_offset_eV": 3.52, "conduction_offset_eV": 2.78, "work_of_separation_J_per_m2": 2.95, "shortest_distance_across_A": 1.43, "interface_dipole_eV": 1.4, "alignment": "staggered (type II), with the lower conduction edge in HfO₂ and the higher valence edge in C"}, "standard_errors": {}, "definitions": {"valence_offset_eV": "The film's valence edge less the substrate's.", "conduction_offset_eV": "The film's conduction edge less the substrate's.", "work_of_separation_J_per_m2": "The energy to part the interface into two relaxed slabs, with the film still strained.", "shortest_distance_across_A": "The shortest distance between an atom of the substrate and one of the film.", "interface_dipole_eV": "How far joining raises the film's levels against the substrate's, from where a common vacuum level puts them."}, "search": ["the learned potential PET-MAD, with D3's dispersion, relaxed 32 placings, and has a work of separation of 2.56 J/m² for this one", "HfO₂ ends, before relaxing and in one cell of its face, in O, O at 0.5 Å, Hf at 1.1 Å, Hf at 1.4 Å (the cut goes through a plane of O₂, and leaves it partly filled, with O)", "C ends, before relaxing and in one cell of its face, in C, C at 0.9 Å, C at 1.8 Å, C at 2.7 Å", "the far face of C, away from the interface, is capped with hydrogen, which the count of atoms includes"], "other_endings": [], "bonding": "shortest distance across 1.43 Å (C–O, the film's atom first); contacts within 1.17 times their covalent radii and 0.7 Å of both atoms' shortest: C–O 7.9 per nm² at 1.43–1.46 Å, C–Hf 7.9 per nm² at 2.26–2.40 Å", "structure": {"cell_A": [[5.015, 0.0, 0.0], [0.0, 5.037, 0.0], [0.0, 0.0, 48.0]], "symbols": "O O Hf Hf O O O O Hf Hf O O O O Hf Hf O O O O Hf Hf O O O O Hf Hf O O O O Hf Hf O O O O Hf Hf O O C C C C C C C C C C C C C C C C H H C C C C C C C C C C C C C C C C H H C C C C C C C C C C C C C C C C H H C C C C C C C C C C C C C C C C H H", "substrate_atoms": 42, "positions_from_the_learned_potential_A": [[0.01, 3.82, 7.43], [2.46, 1.13, 7.61], [1.2, 2.53, 8.36], [3.79, 4.99, 8.54], [2.72, 3.43, 9.23], [0.08, 1.29, 9.48], [0.11, 3.79, 10.02], [2.74, 0.84, 10.35], [3.82, 2.52, 10.95], [1.18, 5.01, 11.28], [2.18, 3.27, 11.85], [4.83, 1.26, 12.27], [4.82, 3.77, 12.58], [2.15, 0.69, 13.06], [1.17, 2.52, 13.58], [3.85, 0.0, 13.92], [2.87, 3.21, 14.44], [0.2, 1.26, 14.98], [0.2, 3.78, 15.14], [2.87, 0.69, 15.67], [3.85, 2.52, 16.19], [1.17, 0.0, 16.53], [2.15, 3.21, 17.05], [4.81, 1.26, 17.59], [4.81, 3.78, 17.75], [2.15, 0.69, 18.29], [1.17, 2.52, 18.8], [3.85, 0.0, 19.14], [2.87, 3.21, 19.66], [0.19, 1.25, 20.21], [0.21, 3.75, 20.42], [2.83, 0.76, 20.86], [3.83, 2.51, 21.42], [1.16, 0.02, 21.74], [2.39, 3.49, 22.53], [4.81, 1.23, 22.78], [4.97, 3.71, 23.05], [2.22, 0.93, 23.36], [1.09, 2.43, 24.15], [3.65, 4.91, 24.13], [2.98, 3.02, 25.0], [0.34, 0.68, 25.12], [0.52, 4.39, 39.56], [4.28, 4.24, 38.72], [4.28, 2.98, 37.82], [0.52, 2.98, 36.94], [0.52, 4.24, 36.05], [4.28, 4.24, 35.17], [4.28, 2.98, 34.28], [0.52, 2.98, 33.38], [0.52, 4.24, 32.49], [4.28, 4.24, 31.6], [4.28, 2.98, 30.71], [0.52, 2.97, 29.83], [0.52, 4.24, 28.99], [4.28, 4.23, 28.14], [4.3, 3.07, 27.12], [0.53, 3.43, 26.26], [0.51, 0.36, 39.81], [0.52, 4.0, 40.57], [3.03, 4.39, 39.56], [1.77, 4.24, 38.72], [1.77, 2.98, 37.82], [3.02, 2.98, 36.94], [3.02, 4.24, 36.05], [1.77, 4.24, 35.17], [1.77, 2.98, 34.28], [3.02, 2.98, 33.38], [3.02, 4.24, 32.49], [1.77, 4.24, 31.6], [1.77, 2.98, 30.71], [3.02, 2.98, 29.83], [3.02, 4.24, 28.99], [1.77, 4.25, 28.13], [1.76, 3.09, 27.15], [3.02, 3.46, 26.36], [3.02, 0.36, 39.81], [3.03, 4.0, 40.57], [0.52, 1.88, 39.56], [4.28, 1.72, 38.72], [4.28, 0.46, 37.82], [0.52, 0.47, 36.94], [0.52, 1.73, 36.05], [4.28, 1.73, 35.17], [4.28, 0.47, 34.28], [0.52, 0.47, 33.38], [0.52, 1.73, 32.49], [4.28, 1.73, 31.6], [4.28, 0.47, 30.71], [0.52, 0.47, 29.83], [0.52, 1.73, 28.89], [4.28, 1.72, 27.97], [4.27, 0.36, 27.19], [0.5, 0.04, 26.37], [0.51, 2.88, 39.81], [0.52, 1.48, 40.57], [3.03, 1.88, 39.56], [1.77, 1.72, 38.72], [1.77, 0.46, 37.82], [3.02, 0.47, 36.94], [3.02, 1.73, 36.05], [1.77, 1.73, 35.17], [1.77, 0.47, 34.28], [3.02, 0.47, 33.38], [3.02, 1.73, 32.49], [1.77, 1.73, 31.6], [1.77, 0.47, 30.71], [3.02, 0.48, 29.83], [3.02, 1.73, 28.89], [1.77, 1.73, 27.96], [1.78, 0.39, 27.14], [3.05, 0.04, 26.33], [3.02, 2.88, 39.81], [3.03, 1.48, 40.57]], "relaxed_positions_A": [[0.01, 3.82, 7.43], [2.46, 1.13, 7.61], [1.2, 2.53, 8.36], [3.79, 4.99, 8.54], [2.72, 3.43, 9.23], [0.08, 1.29, 9.48], [0.11, 3.79, 10.02], [2.74, 0.84, 10.35], [3.82, 2.52, 10.95], [1.18, 5.01, 11.28], [2.18, 3.27, 11.85], [4.83, 1.26, 12.27], [4.82, 3.77, 12.58], [2.15, 0.69, 13.06], [1.17, 2.52, 13.58], [3.85, 0.0, 13.92], [2.87, 3.21, 14.44], [0.2, 1.26, 14.98], [0.2, 3.78, 15.14], [2.87, 0.69, 15.67], [3.85, 2.52, 16.19], [1.17, 0.0, 16.53], [2.15, 3.21, 17.05], [4.81, 1.26, 17.59], [4.81, 3.78, 17.75], [2.15, 0.69, 18.29], [1.17, 2.52, 18.8], [3.85, 0.0, 19.14], [2.87, 3.21, 19.66], [0.21, 1.25, 20.18], [0.21, 3.76, 20.4], [2.85, 0.75, 20.85], [3.84, 2.5, 21.44], [1.18, 0.01, 21.75], [2.37, 3.45, 22.48], [4.82, 1.22, 22.76], [4.96, 3.71, 23.04], [2.23, 0.91, 23.35], [1.09, 2.43, 24.16], [3.67, 4.92, 24.16], [2.94, 3.06, 24.98], [0.33, 0.72, 25.11], [0.51, 4.41, 39.57], [4.27, 4.26, 38.73], [4.27, 3.0, 37.83], [0.51, 3.0, 36.95], [0.51, 4.26, 36.06], [4.27, 4.26, 35.17], [4.27, 3.0, 34.28], [0.51, 3.0, 33.39], [0.51, 4.26, 32.5], [4.27, 4.26, 31.61], [4.27, 3.0, 30.72], [0.51, 2.99, 29.83], [0.51, 4.26, 28.99], [4.27, 4.25, 28.14], [4.28, 3.08, 27.12], [0.51, 3.44, 26.25], [0.51, 0.38, 39.82], [0.52, 4.01, 40.58], [3.02, 4.41, 39.57], [1.76, 4.26, 38.73], [1.76, 3.0, 37.83], [3.02, 3.0, 36.95], [3.02, 4.26, 36.06], [1.76, 4.26, 35.17], [1.76, 3.0, 34.28], [3.02, 3.0, 33.39], [3.02, 4.26, 32.5], [1.76, 4.26, 31.61], [1.76, 3.0, 30.72], [3.01, 2.99, 29.83], [3.02, 4.26, 28.99], [1.76, 4.27, 28.13], [1.75, 3.1, 27.14], [3.01, 3.47, 26.37], [3.01, 0.38, 39.82], [3.02, 4.01, 40.58], [0.51, 1.89, 39.57], [4.27, 1.74, 38.73], [4.27, 0.48, 37.83], [0.51, 0.48, 36.95], [0.51, 1.74, 36.06], [4.27, 1.74, 35.17], [4.27, 0.48, 34.28], [0.51, 0.48, 33.39], [0.51, 1.74, 32.5], [4.27, 1.74, 31.61], [4.27, 0.48, 30.72], [0.51, 0.49, 29.83], [0.51, 1.74, 28.89], [4.27, 1.74, 27.97], [4.27, 0.39, 27.19], [0.49, 0.07, 26.37], [0.51, 2.9, 39.82], [0.52, 1.49, 40.58], [3.02, 1.89, 39.57], [1.76, 1.74, 38.73], [1.76, 0.48, 37.83], [3.02, 0.48, 36.95], [3.02, 1.74, 36.06], [1.76, 1.74, 35.17], [1.76, 0.48, 34.28], [3.02, 0.48, 33.39], [3.02, 1.74, 32.5], [1.76, 1.74, 31.61], [1.76, 0.48, 30.72], [3.02, 0.49, 29.83], [3.02, 1.75, 28.89], [1.77, 1.75, 27.96], [1.77, 0.41, 27.14], [3.04, 0.06, 26.33], [3.01, 2.9, 39.82], [3.02, 1.49, 40.58]], "largest_force_eV_per_A": 0.049}, "notes_on_the_results": {"warnings": ["HfO₂'s bare levels, and so the dipole, are those of its partly filled plane, and may be far from a real surface's. So may the line-up, where the crystals hardly bond.", "Alone, the slab of C has states deep in its gap, as a face that isn't fully reconstructed does. Its bare levels, the dipole and the work may therefore be far from a real surface's, and so may the line-up where the crystals hardly bond."]}, "run_times": ["structure search with the learned potential PET-MAD and D3 (114 atoms): 350 s on 16 vCPUs (AMD EPYC).", "r²SCAN+rVV10 potentials and edges of a bulk crystal in our DFT code, 2 runs (2 to 12 atoms): 7 to 10 s each on 16 vCPUs (AMD EPYC, Intel Xeon).", "HSE06 band edges of a bulk crystal in our DFT code, 2 runs (2 to 12 atoms): 4 to 11 s each on 16 vCPUs (AMD EPYC).", "r²SCAN+rVV10 relaxation of a slab in our DFT code, 4 runs (42 to 114 atoms): 70 to 871 s each on 16 vCPUs (Intel Xeon).", "r²SCAN+rVV10 single point of a slab in our DFT code, 3 runs (42 to 114 atoms): 14 to 102 s each on 16 vCPUs (AMD EPYC, Intel Xeon)."]}